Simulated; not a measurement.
{"material": "Pm-3m ThRh₃(110) on P2₁/m TiS₃(001)", "family": "metals on semiconductors and insulators", "design": {"substrate": "TiS3", "film": "ThRh3", "fit": 1}, "method": "One abrupt interface between two stoichiometric slabs in vacuum, at 0 K, with the film strained to the substrate. Indices are on the axes of each space group's standard setting. Each crystal was relaxed beforehand in r²SCAN+rVV10 in VASP. The learned potential PET-MAD ranked its faces and endings, and with D3 chose the arrangement, and but for magnetic metals and some other magnets set the film's thinning and inner displacements and each slab's far face, which DFT holds as they are. r²SCAN+rVV10 in our DFT code (PAW, 480 eV, dipole correction) relaxed up to 6 Å on each side of the interface, and the same atoms of each slab alone, for up to three pairs of endings. The values are those of the pair with the highest work of separation less the cost of its two cuts, which is the potential's less what the bare slabs gain in DFT. Band edges are those of the unstrained bulk crystals in HSE06, plus any spin–orbit shift from r²SCAN in VASP, lined up by the atoms' potentials in each slab's middle, and followed to the interface along any field there.", "check_against_measurements": {"summary": "The barriers were compared with published measurements on 249 pairs, whatever face was measured and with a pair's two barriers related by its measured gap, and were 0.45 eV off for electrons and 0.53 for holes (root mean square), with the largest misses on wide gaps. Their differences between two substrates under one metal beat predicting none, though for electrons only narrowly without the gaps of over 5 eV, but those between two metals on one substrate didn't: they were 0.44 eV off against 0.38, though 70% of those measured at 0.2 eV or more had the right sign. The works were compared with those of 62 pairs, mostly from liquid drops on ceramics or glass and then raised by 28% (the median by which the solid metals' calculated surface energies exceed their liquids' measured surface tensions), and were 0.76 J/m² too high on average, most of all on nitrides, SiC and diamond, and their differences were worse than predicting none (1.04 against 0.54 J/m²). The dipole is unchecked. Where two metals' barriers were calculated to differ by 0.65 eV or more, the measured difference was typically a third of that, so a ranking of metals is the calculation's, and may not hold in real contacts. The 25 electron barriers that were calculated at 0.6 eV or less, with 1.5 eV or more for holes, were 0.5 eV too low on average. About a fifth of the library was added after this comparison: most of its magnets, ordered alloys and semimetals, every crystal of over 24 atoms, and those with Pr, Nd or a noble gas. Eleven electron barriers with those metals, seven of them Cr's, were then 0.77 eV off, or 0.43 without Cr on BN, which was 2.2 eV too low. Three more were stopped unfinished.", "properties": {"electron barrier": {"bar": "missed, with an error in a change of substrate of 0.63 eV, against a bar of 0.40 and 1.31 for predicting no change", "least_change_taken_as_resolved": "0.65 eV"}, "hole barrier": {"bar": "missed, with an error in a change of substrate of 0.80 eV, against a bar of 0.40 and 1.71 for predicting no change", "least_change_taken_as_resolved": "0.8 eV"}}, "failed": {"a barrier's change between two metals on one substrate": "an error of 0.44 eV, against a bar of 0.40 and 0.38 for predicting no change", "work of separation": "an error in a change of 1.04 J/m², against a bar of 0.45 and 0.54 for predicting no change"}}, "known_limit": "Against measurements of liquid metals on crystals with a gap, this method's works of separation did worse than predicting no change. They are those of ideal, clean faces, and can be many times the measured ones, above all on diamond, SiC and nitrides.", "warnings": ["Nothing tests how far the two crystals would react in time, or whether this interface could be grown. Other faces, endings or oxygen contents can give very different values."], "caution": "Some of these results are doubtful; see the notes after them.", "substrate": {"formula": "TiS3", "space_group": "P2_1/m", "lattice_lengths_A": [4.988, 3.403, 8.81], "face": "(001)", "cells_in_the_ending": 1, "outer_planes_before_relaxing": "S₂, Ti at 1.5 Å, S at 2.4 Å", "on_the_relaxed_bare_face": "each element's outermost atom lies at a depth of 0.0 Å for S and 1.5 Å for Ti", "hse06_gap_eV": 1.09, "r2scan_rvv10_gap_without_spin_orbit_coupling_eV": 0.49, "spin_orbit_coupling_included": false, "bare_ionisation_energy_eV": 5.85, "bare_electron_affinity_eV": 4.76}, "film": {"formula": "ThRh3", "space_group": "Pm-3m", "lattice_lengths_A": [4.095, 4.095, 4.095], "face": "(110)", "cells_in_the_ending": 1, "outer_planes_before_relaxing": "Rh, ThRh at 1.4 Å, Rh₂ at 2.9 Å (the cut goes through a plane of Rh₂, and leaves it partly filled, with Rh)", "on_the_relaxed_bare_face": "each element's outermost atom lies at a depth of 0.0 Å for Rh and 1.2 Å for Th", "note": "The lattice lengths are the unstrained crystal's, and the bare levels the strained film's.", "bare_work_function_eV": 4.04}, "fit": "3 cells of ThRh₃(110) on 4 of TiS₃(001), with [1-11] along [010], in 67.9 Å² and 144 atoms; the film is strained by −0.5% and −4.0% in the plane and +2.4% along its normal", "values": {"electron_barrier_eV": 0.21, "hole_barrier_eV": 0.87, "work_of_separation_J_per_m2": 2.24, "shortest_distance_across_A": 2.26, "interface_dipole_eV": -0.94}, "standard_errors": {"electron_barrier_eV": 0.2, "hole_barrier_eV": 0.2, "interface_dipole_eV": 0.2}, "definitions": {"electron_barrier_eV": "The substrate's conduction edge less the Fermi level.", "hole_barrier_eV": "The Fermi level less the substrate's valence edge.", "work_of_separation_J_per_m2": "The energy to part the interface into two relaxed slabs, with the film still strained.", "shortest_distance_across_A": "The shortest distance between an atom of the substrate and one of the film.", "interface_dipole_eV": "How far joining raises the film's levels against the substrate's, from where a common vacuum level puts them.", "standard_errors": "Rough allowances for tied endings, a field in a slab, charge in r²SCAN's bands or a semimetal's gap on the k-mesh. They aren't statistical, and leave out the method's own error."}, "search": ["the learned potential PET-MAD, with D3's dispersion, relaxed 32 placings of 3 pairs of endings, and has a work of separation of 2.04 J/m² for this one", "TiS₃ ends, before relaxing and in one cell of its face, in S₂, Ti at 1.5 Å, S at 2.4 Å", "ThRh₃ ends, before relaxing and in one cell of its face, in Rh, ThRh at 1.4 Å, Rh₂ at 2.9 Å (the cut goes through a plane of Rh₂, and leaves it partly filled, with Rh)"], "other_endings": ["in the same DFT with ThRh₃ ending in Rh₂, ThRh at 1.4 Å, Rh₂ at 2.9 Å, which ranks 0.15 J/m² behind: electron barrier 0.27 eV, hole barrier 0.82 eV, dipole −0.74 eV and work of separation 2.12 J/m², with a bare work function of 4.29 eV for ThRh₃ and Rh–S nearest across (its joined cell's furthest atom, of S, moved 0.39 Å; less sure, for charge in r²SCAN's own bands)", "in the same DFT with ThRh₃ ending in ThRh, Rh₂ at 1.4 Å, ThRh at 2.9 Å, which ranks 0.81 J/m² behind: electron barrier 0.33 eV, hole barrier 0.76 eV, dipole −1.89 eV and work of separation 1.47 J/m², with a bare work function of 3.20 eV for ThRh₃ and Rh–S nearest across (its joined cell's furthest atom, of S, moved 0.44 Å; less sure, for charge in r²SCAN's own bands)"], "bonding": "shortest distance across 2.26 Å (Rh–S, the film's atom first); contacts within 1.17 times their covalent radii and 0.7 Å of both atoms' shortest: Rh–S 11.8 per nm² at 2.26–2.44 Å, Th–S 8.8 per nm² at 2.75–3.03 Å", "structure": {"cell_A": [[6.806, 0.0, 0.0], [0.0, 9.976, 0.0], [0.0, 0.0, 50.4]], "symbols": "S S Ti S S Ti S S S S Ti S S Ti S S S S Ti S S Ti S S S S Ti S S Ti S S S S Ti S S Ti S S S S Ti S S Ti S S S S Ti S S Ti S S S S Ti S S Ti S S S S Ti S S Ti S S S S Ti S S Ti S S S S Ti S S Ti S S S S Ti S S Ti S S Rh Th Rh Rh Rh Th Rh Rh Rh Th Rh Rh Rh Th Rh Rh Rh Th Rh Rh Rh Th Rh Rh Rh Th Rh Rh Rh Th Rh Rh Rh Th Rh Rh Rh Th Rh Rh Rh Th Rh Rh Rh Th Rh Rh", "substrate_atoms": 96, "positions_from_the_learned_potential_A": [[0.86, 4.88, 7.31], [0.84, 1.92, 7.31], [2.55, 0.9, 8.81], [2.55, 3.4, 9.71], [0.85, 0.9, 10.57], [0.85, 3.39, 11.47], [2.55, 2.37, 12.96], [2.55, 4.4, 12.98], [0.85, 1.03, 16.02], [0.85, 3.06, 16.04], [2.55, 2.03, 17.53], [2.55, 4.53, 18.43], [0.85, 2.03, 19.31], [0.85, 4.53, 20.2], [2.55, 3.51, 21.69], [2.55, 0.55, 21.72], [0.85, 2.17, 24.75], [0.85, 4.2, 24.78], [2.55, 3.17, 26.27], [2.67, 0.68, 27.23], [0.89, 3.14, 28.04], [1.01, 0.66, 28.94], [2.43, 4.52, 30.42], [3.15, 1.68, 30.75], [0.86, 9.86, 7.31], [0.84, 6.91, 7.31], [2.55, 5.89, 8.81], [2.55, 8.39, 9.71], [0.85, 5.89, 10.57], [0.85, 8.38, 11.47], [2.55, 7.36, 12.96], [2.55, 9.39, 12.98], [0.85, 6.02, 16.02], [0.85, 8.05, 16.04], [2.55, 7.02, 17.53], [2.55, 9.52, 18.43], [0.85, 7.02, 19.31], [0.85, 9.52, 20.2], [2.55, 8.49, 21.69], [2.55, 5.53, 21.72], [0.85, 7.16, 24.75], [0.85, 9.18, 24.78], [2.55, 8.16, 26.27], [2.5, 5.67, 27.14], [0.81, 8.18, 28.01], [0.81, 5.72, 28.92], [2.3, 9.18, 30.5], [2.39, 7.04, 30.24], [4.26, 4.88, 7.31], [4.25, 1.92, 7.31], [5.96, 0.9, 8.81], [5.96, 3.4, 9.71], [4.25, 0.9, 10.57], [4.25, 3.39, 11.47], [5.96, 2.37, 12.96], [5.96, 4.4, 12.98], [4.25, 1.03, 16.02], [4.25, 3.06, 16.04], [5.96, 2.03, 17.53], [5.96, 4.53, 18.43], [4.25, 2.03, 19.31], [4.25, 4.53, 20.2], [5.96, 3.51, 21.69], [5.96, 0.55, 21.72], [4.25, 2.17, 24.75], [4.25, 4.2, 24.78], [5.96, 3.17, 26.27], [6.04, 0.68, 27.25], [4.27, 3.15, 28.05], [4.4, 0.6, 29.04], [5.88, 4.57, 30.21], [6.48, 1.65, 30.63], [4.26, 9.86, 7.31], [4.25, 6.91, 7.31], [5.96, 5.89, 8.81], [5.96, 8.39, 9.71], [4.25, 5.89, 10.57], [4.25, 8.38, 11.47], [5.96, 7.36, 12.96], [5.96, 9.39, 12.98], [4.25, 6.02, 16.02], [4.25, 8.05, 16.04], [5.96, 7.02, 17.53], [5.96, 9.52, 18.43], [4.25, 7.02, 19.31], [4.25, 9.52, 20.2], [5.96, 8.49, 21.69], [5.96, 5.53, 21.72], [4.25, 7.16, 24.75], [4.25, 9.18, 24.78], [5.96, 8.16, 26.27], [5.9, 5.67, 27.16], [4.23, 8.16, 28.01], [4.13, 5.69, 28.92], [5.51, 9.07, 30.62], [5.8, 6.77, 30.33], [3.74, 1.97, 43.09], [4.02, 4.66, 42.24], [1.62, 2.96, 41.92], [6.11, 3.74, 40.59], [3.91, 2.12, 40.48], [1.6, 2.91, 39.08], [3.87, 4.59, 39.12], [3.87, 2.08, 37.63], [6.14, 3.75, 37.62], [3.89, 4.61, 36.24], [1.62, 2.92, 36.08], [6.24, 3.76, 34.72], [3.8, 2.07, 34.74], [1.69, 2.95, 32.89], [3.99, 4.45, 33.47], [5.77, 3.34, 32.05], [6.01, 8.62, 43.09], [6.29, 1.33, 42.24], [3.89, 9.61, 41.92], [1.57, 0.42, 40.59], [6.18, 8.77, 40.48], [3.87, 9.56, 39.08], [6.14, 1.26, 39.12], [6.14, 8.74, 37.63], [1.6, 0.43, 37.62], [6.16, 1.24, 36.25], [3.85, 9.55, 36.02], [1.62, 0.5, 34.51], [6.1, 8.75, 34.61], [3.87, 9.63, 32.94], [6.04, 1.31, 33.54], [0.47, 9.78, 31.88], [1.47, 5.29, 43.09], [1.76, 7.99, 42.24], [6.16, 6.28, 41.92], [3.84, 7.07, 40.59], [1.64, 5.45, 40.48], [6.13, 6.24, 39.08], [1.6, 7.91, 39.12], [1.6, 5.41, 37.63], [3.87, 7.08, 37.62], [1.62, 7.93, 36.19], [6.16, 6.27, 36.08], [3.9, 7.07, 34.51], [1.62, 5.37, 34.66], [6.21, 6.25, 33.11], [1.57, 7.98, 33.4], [2.55, 6.01, 32.22]], "relaxed_positions_A": [[0.86, 4.88, 7.31], [0.84, 1.92, 7.31], [2.55, 0.9, 8.81], [2.55, 3.4, 9.71], [0.85, 0.9, 10.57], [0.85, 3.39, 11.47], [2.55, 2.37, 12.96], [2.55, 4.4, 12.98], [0.85, 1.03, 16.02], [0.85, 3.06, 16.04], [2.55, 2.03, 17.53], [2.55, 4.53, 18.43], [0.85, 2.03, 19.31], [0.85, 4.53, 20.2], [2.55, 3.51, 21.69], [2.55, 0.55, 21.72], [0.85, 2.17, 24.75], [0.85, 4.2, 24.78], [2.55, 3.17, 26.27], [2.57, 0.69, 27.23], [0.86, 3.16, 28.05], [0.83, 0.61, 28.91], [2.51, 4.6, 30.42], [4.15, 1.89, 31.1], [0.86, 9.86, 7.31], [0.84, 6.91, 7.31], [2.55, 5.89, 8.81], [2.55, 8.39, 9.71], [0.85, 5.89, 10.57], [0.85, 8.38, 11.47], [2.55, 7.36, 12.96], [2.55, 9.39, 12.98], [0.85, 6.02, 16.02], [0.85, 8.05, 16.04], [2.55, 7.02, 17.53], [2.55, 9.52, 18.43], [0.85, 7.02, 19.31], [0.85, 9.52, 20.2], [2.55, 8.49, 21.69], [2.55, 5.53, 21.72], [0.85, 7.16, 24.75], [0.85, 9.18, 24.78], [2.55, 8.16, 26.27], [2.55, 5.67, 27.17], [0.85, 8.16, 28.0], [0.86, 5.77, 28.93], [2.58, 9.36, 30.39], [2.54, 7.13, 30.28], [4.26, 4.88, 7.31], [4.25, 1.92, 7.31], [5.96, 0.9, 8.81], [5.96, 3.4, 9.71], [4.25, 0.9, 10.57], [4.25, 3.39, 11.47], [5.96, 2.37, 12.96], [5.96, 4.4, 12.98], [4.25, 1.03, 16.02], [4.25, 3.06, 16.04], [5.96, 2.03, 17.53], [5.96, 4.53, 18.43], [4.25, 2.03, 19.31], [4.25, 4.53, 20.2], [5.96, 3.51, 21.69], [5.96, 0.55, 21.72], [4.25, 2.17, 24.75], [4.25, 4.2, 24.78], [5.96, 3.17, 26.27], [5.94, 0.7, 27.21], [4.25, 3.16, 28.09], [4.28, 0.69, 29.02], [5.96, 4.68, 30.32], [7.55, 1.89, 30.85], [4.26, 9.86, 7.31], [4.25, 6.91, 7.31], [5.96, 5.89, 8.81], [5.96, 8.39, 9.71], [4.25, 5.89, 10.57], [4.25, 8.38, 11.47], [5.96, 7.36, 12.96], [5.96, 9.39, 12.98], [4.25, 6.02, 16.02], [4.25, 8.05, 16.04], [5.96, 7.02, 17.53], [5.96, 9.52, 18.43], [4.25, 7.02, 19.31], [4.25, 9.52, 20.2], [5.96, 8.49, 21.69], [5.96, 5.53, 21.72], [4.25, 7.16, 24.75], [4.25, 9.18, 24.78], [5.96, 8.16, 26.27], [5.93, 5.68, 27.19], [4.27, 8.18, 28.02], [4.21, 5.76, 28.98], [5.98, 9.37, 30.39], [5.94, 6.92, 30.37], [4.13, 1.95, 43.16], [4.42, 4.65, 42.31], [2.02, 2.94, 41.99], [6.5, 3.73, 40.66], [4.3, 2.11, 40.55], [1.99, 2.9, 39.15], [4.26, 4.57, 39.19], [4.26, 2.07, 37.7], [6.53, 3.74, 37.69], [4.29, 4.59, 36.29], [2.02, 2.92, 36.13], [6.64, 3.76, 34.74], [4.22, 2.03, 34.78], [2.17, 2.93, 32.97], [4.37, 4.5, 33.54], [5.95, 3.2, 32.03], [6.4, 8.6, 43.16], [6.68, 1.32, 42.31], [4.28, 9.59, 41.99], [1.96, 0.4, 40.66], [6.57, 8.76, 40.55], [4.26, 9.55, 39.15], [6.53, 1.25, 39.19], [6.53, 8.72, 37.7], [1.99, 0.41, 37.69], [6.55, 1.22, 36.3], [4.26, 9.54, 36.05], [2.01, 0.44, 34.61], [6.48, 8.71, 34.64], [4.3, 9.58, 32.87], [6.47, 1.32, 33.6], [0.91, 9.83, 32.05], [1.87, 5.28, 43.16], [2.15, 7.97, 42.31], [6.55, 6.27, 41.99], [4.23, 7.05, 40.66], [2.03, 5.43, 40.55], [6.53, 6.22, 39.15], [1.99, 7.9, 39.19], [1.99, 5.39, 37.7], [4.26, 7.06, 37.69], [2.01, 7.92, 36.25], [6.54, 6.26, 36.11], [4.29, 7.07, 34.58], [2.01, 5.39, 34.74], [6.62, 6.17, 33.07], [1.96, 7.97, 33.48], [2.93, 6.05, 32.23]], "largest_force_eV_per_A": 0.064}, "notes_on_the_results": {"warnings": ["The Fermi level has reached r²SCAN's own conduction band, whose carriers hold it back, so the barriers are less sure. The edges are read just behind the relaxed atoms.", "The joined cell has rearranged, moving an atom of S in TiS₃ by 1.7 Å and an atom of Rh in ThRh₃ by 1.7 Å, and another search could end elsewhere.", "The crystals have begun to react or mix, and the values include that. These atoms have lost at least half of their shortest bonds to their own crystal, and are bonded to the other: 2 S of TiS₃ (from S to Rh).", "Alone, the slab of ThRh₃ has rearranged, moving an atom of Rh by 2.4 Å. Its bare levels are that slab's, and the work is measured against it."]}, "run_times": ["structure search with the learned potential PET-MAD and D3 (144 atoms): 394 s on 16 vCPUs (AMD EPYC).", "r²SCAN+rVV10 potentials and edges of a bulk crystal in our DFT code (8 atoms): 4 s on 16 vCPUs (AMD EPYC).", "HSE06 band edges of a bulk crystal in our DFT code (8 atoms): 6 s on 16 vCPUs (AMD EPYC).", "r²SCAN+rVV10 relaxation of a slab in our DFT code, 7 runs (48 to 144 atoms): 77 to 1,991 s each on 16 vCPUs (AMD EPYC).", "r²SCAN+rVV10 single point of a slab in our DFT code, 3 runs (144 atoms): 250 to 725 s each on 60 vCPUs (AMD EPYC).", "r²SCAN+rVV10 single point of a slab in our DFT code, 4 runs (48 to 96 atoms): 69 to 182 s each on 16 vCPUs (AMD EPYC)."]}